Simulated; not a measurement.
{"material": "Pnma Na₂S₅(011) on F-43m ZnS(110)", "family": "junctions of semiconductors and insulators", "design": {"substrate": "ZnS", "film": "Na2S5", "fit": 1}, "method": "One abrupt interface between two stoichiometric slabs in vacuum, at 0 K, with the film strained to the substrate. Indices are on the axes of each space group's standard setting. Each crystal was relaxed beforehand in r²SCAN+rVV10 in VASP. The learned potential PET-MAD ranked its faces and endings, and with D3 chose the arrangement, and but for magnetic metals and some other magnets set the film's thinning and inner displacements and each slab's far face, which DFT holds as they are. r²SCAN+rVV10 in our DFT code (PAW, 480 eV, dipole correction) relaxed up to 6 Å on each side of the interface, and the same atoms of each slab alone, for up to three pairs of endings. The values are those of the pair with the highest work of separation less the cost of its two cuts, which is the potential's less what the bare slabs gain in DFT. Band edges are those of the unstrained bulk crystals in HSE06, plus any spin–orbit shift from r²SCAN in VASP, lined up by the atoms' potentials in each slab's middle, and followed to the interface along any field there.", "check_against_measurements": {"summary": "The valence offsets were compared with published measurements on 103 pairs, whatever face was measured, and the conduction offsets on 40, many of them derived from measured gaps. They were 0.91 and 0.93 eV off (root mean square). Half of the valence offsets were within 0.38 eV, but 19 missed by over 1 eV, and the worst by 3.9 eV. Sorted afterwards, those with a face that is said to be made neutral by a partly filled plane, or with a warning of a field, did no better than predicting no change, and those with a gap of over 6 eV were about 1.2 eV off. The work and the dipole are unchecked. About a fifth of the library was added after this comparison: most of its magnets, ordered alloys and semimetals, every crystal of over 24 atoms, and those with Pr, Nd or a noble gas.", "properties": {"valence offset": {"bar": "missed, with a mean error in a change of 0.92 eV, against a bar of 0.35 and 1.76 for predicting no change", "least_change_taken_as_resolved": "0.95 eV"}, "conduction offset": {"bar": "missed, with a mean error in a change of 0.70 eV, against a bar of 0.35 and 1.42 for predicting no change", "least_change_taken_as_resolved": "0.95 eV"}}}, "known_limit": "Our DFT code often warns that a k-mesh, which is shifted off Γ, lacks the crystal's symmetry. For 107 bulk crystals with that warning, the HSE06 gaps were within 0.1 eV of VASP's. Its effect on the slabs is untested.", "warnings": ["Only those faces of Na₂S₅ that have small cells were tried, so it may have one of lower energy.", "Nothing tests how far the two crystals would react in time, or whether this interface could be grown. Other faces, endings or oxygen contents can give very different values."], "caution": "Some of these results are doubtful; see the notes after them.", "substrate": {"formula": "ZnS", "space_group": "F-43m", "lattice_lengths_A": [5.37, 5.37, 5.37], "face": "(110)", "cells_in_the_ending": 1, "outer_planes_before_relaxing": "ZnS, ZnS at 1.9 Å", "on_the_relaxed_bare_face": "each element's outermost atom lies at a depth of 0.0 Å for S and 0.6 Å for Zn", "hse06_gap_eV": 3.4, "r2scan_rvv10_gap_without_spin_orbit_coupling_eV": 2.7, "spin_orbit_coupling_included": true, "bare_ionisation_energy_eV": 6.79, "bare_electron_affinity_eV": 3.39}, "film": {"formula": "Na2S5", "space_group": "Pnma", "lattice_lengths_A": [7.573, 14.385, 5.74], "face": "(011)", "cells_in_the_ending": 1, "outer_planes_before_relaxing": "NaS₄, S₄ at 1.5 Å, Na₂S₂ at 2.5 Å, Na₄ at 2.9 Å (the cut goes through a plane of Na₂S₈, and leaves it partly filled, with NaS₄)", "on_the_relaxed_bare_face": "each element's outermost atom lies at a depth of 0.0 Å for S and 0.9 Å for Na", "note": "The lattice lengths are the unstrained crystal's, and the bare levels the strained film's.", "hse06_gap_eV": 2.78, "r2scan_rvv10_gap_without_spin_orbit_coupling_eV": 1.96, "spin_orbit_coupling_included": false, "bare_ionisation_energy_eV": 5.39, "bare_electron_affinity_eV": 2.61}, "fit": "1 cell of Na₂S₅(011) on 6 of ZnS(110), with [100] along [1-10], in 122.4 Å² and 232 atoms; the film is strained by +4.0% and +0.3% in the plane and −1.4% along its normal", "values": {"valence_offset_eV": 0.9, "conduction_offset_eV": 0.28, "work_of_separation_J_per_m2": 0.2, "shortest_distance_across_A": 2.54, "interface_dipole_eV": -0.5, "alignment": "staggered (type II), with the lower conduction edge in ZnS and the higher valence edge in Na₂S₅"}, "standard_errors": {}, "definitions": {"valence_offset_eV": "The film's valence edge less the substrate's.", "conduction_offset_eV": "The film's conduction edge less the substrate's.", "work_of_separation_J_per_m2": "The energy to part the interface into two relaxed slabs, with the film still strained.", "shortest_distance_across_A": "The shortest distance between an atom of the substrate and one of the film.", "interface_dipole_eV": "How far joining raises the film's levels against the substrate's, from where a common vacuum level puts them."}, "search": ["the learned potential PET-MAD, with D3's dispersion, relaxed 32 placings, and has a work of separation of 0.20 J/m² for this one", "ZnS ends, before relaxing and in one cell of its face, in ZnS, ZnS at 1.9 Å", "Na₂S₅ ends, before relaxing and in one cell of its face, in NaS₄, S₄ at 1.5 Å, Na₂S₂ at 2.5 Å, Na₄ at 2.9 Å (the cut goes through a plane of Na₂S₈, and leaves it partly filled, with NaS₄)"], "other_endings": [], "bonding": "shortest distance across 2.54 Å (S–Zn, the film's atom first); contacts within 1.17 times their covalent radii and 0.7 Å of both atoms' shortest: S–Zn 0.8 per nm² at 2.54 Å, Na–S 1.6 per nm² at 2.84–3.15 Å, Na–Zn 0.8 per nm² at 3.32 Å", "structure": {"cell_A": [[7.595, 0.0, 0.0], [0.0, 16.111, 0.0], [0.0, 0.0, 56.0]], "symbols": "Zn S Zn S Zn S Zn S Zn S Zn S Zn S Zn S Zn S Zn S Zn S Zn S Zn S Zn S Zn S Zn S Zn S Zn S Zn S Zn S Zn S Zn S Zn S Zn S Zn S Zn S Zn S Zn S Zn S Zn S Zn S Zn S Zn S Zn S Zn S Zn S Zn S Zn S Zn S Zn S Zn S Zn S Zn S Zn S Zn S Zn S Zn S Zn S Zn S Zn S Zn S Zn S Zn S Zn S Zn S Zn S Zn S Zn S Zn S Zn S S S Na S S S S S S S S Na Na Na Na Na Na S S S S S S S S S S Na Na S S S S S S S S S S Na Na Na Na Na Na S S S S S S S S S S Na Na S S S S S S S S S S Na Na Na Na Na Na S S S S S S S S S S Na Na S S S S S S S S S S Na Na Na Na Na Na S S S S S S S S Na S S", "substrate_atoms": 120, "positions_from_the_learned_potential_A": [[1.9, 3.07, 8.08], [3.8, 4.12, 7.52], [0.0, 16.11, 9.46], [1.9, 1.34, 9.56], [1.9, 2.7, 11.46], [0.0, 4.05, 11.42], [3.8, 5.37, 13.34], [1.9, 1.34, 13.34], [1.9, 2.69, 15.23], [3.8, 4.03, 15.23], [0.0, 0.0, 17.13], [1.9, 1.34, 17.13], [1.9, 2.69, 19.03], [0.0, 4.03, 19.03], [0.01, 0.05, 20.88], [1.91, 1.4, 20.97], [1.96, 2.68, 22.97], [0.02, 3.98, 22.8], [0.12, 0.25, 24.24], [1.96, 1.35, 24.88], [1.9, 8.44, 8.08], [3.8, 9.49, 7.52], [0.0, 5.37, 9.46], [1.9, 6.71, 9.56], [1.9, 8.07, 11.46], [0.0, 9.42, 11.42], [3.8, 10.74, 13.34], [1.9, 6.71, 13.34], [1.9, 8.06, 15.23], [3.8, 9.4, 15.23], [0.0, 5.37, 17.13], [1.9, 6.71, 17.13], [1.9, 8.06, 19.03], [0.0, 9.4, 19.03], [0.01, 5.37, 20.91], [1.9, 6.72, 20.97], [1.87, 8.04, 22.93], [7.58, 9.42, 22.84], [0.0, 5.71, 24.22], [1.82, 6.84, 24.92], [1.9, 13.81, 8.08], [3.8, 14.86, 7.52], [0.0, 10.74, 9.46], [1.9, 12.08, 9.56], [1.9, 13.44, 11.46], [0.0, 14.79, 11.42], [3.8, 16.11, 13.34], [1.9, 12.08, 13.34], [1.9, 13.43, 15.23], [3.8, 14.77, 15.23], [0.0, 10.74, 17.13], [1.9, 12.08, 17.13], [1.9, 13.43, 19.03], [0.0, 14.77, 19.03], [0.0, 10.73, 20.92], [1.9, 12.07, 20.92], [1.89, 13.37, 22.87], [0.02, 14.72, 22.71], [7.51, 11.11, 24.39], [1.86, 12.18, 24.83], [5.69, 3.07, 8.08], [7.59, 4.12, 7.52], [3.8, 16.11, 9.46], [5.7, 1.34, 9.56], [5.7, 2.7, 11.46], [3.8, 4.05, 11.42], [0.0, 5.37, 13.34], [5.7, 1.34, 13.34], [5.7, 2.69, 15.23], [0.0, 4.03, 15.23], [3.8, 0.0, 17.13], [5.7, 1.34, 17.13], [5.7, 2.69, 19.03], [3.8, 4.03, 19.03], [3.78, 0.04, 20.87], [5.69, 1.38, 20.95], [5.68, 2.67, 22.94], [3.82, 4.09, 23.0], [3.84, 0.29, 24.27], [5.79, 1.25, 24.76], [5.69, 8.44, 8.08], [7.59, 9.49, 7.52], [3.8, 5.37, 9.46], [5.7, 6.71, 9.56], [5.7, 8.07, 11.46], [3.8, 9.42, 11.42], [0.0, 10.74, 13.34], [5.7, 6.71, 13.34], [5.7, 8.06, 15.23], [0.0, 9.4, 15.23], [3.8, 5.37, 17.13], [5.7, 6.71, 17.13], [5.7, 8.06, 19.03], [3.8, 9.4, 19.03], [3.8, 5.34, 20.99], [5.69, 6.71, 20.95], [5.7, 8.05, 22.87], [3.77, 9.36, 22.8], [3.8, 5.64, 24.81], [5.75, 6.85, 24.84], [5.69, 13.81, 8.08], [7.59, 14.86, 7.52], [3.8, 10.74, 9.46], [5.7, 12.08, 9.56], [5.7, 13.44, 11.46], [3.8, 14.79, 11.42], [0.0, 16.11, 13.34], [5.7, 12.08, 13.34], [5.7, 13.43, 15.23], [0.0, 14.77, 15.23], [3.8, 10.74, 17.13], [5.7, 12.08, 17.13], [5.7, 13.43, 19.03], [3.8, 14.77, 19.03], [3.79, 10.73, 20.9], [5.69, 12.06, 20.89], [5.67, 13.46, 22.76], [3.76, 14.76, 22.73], [3.73, 11.12, 24.21], [5.58, 12.27, 24.68], [1.32, 11.43, 48.31], [2.46, 3.3, 48.48], [3.31, 7.22, 47.48], [3.18, 1.4, 48.2], [0.42, 9.57, 48.16], [0.43, 12.78, 47.03], [3.3, 4.52, 47.0], [2.12, 0.5, 46.71], [1.27, 8.58, 46.54], [5.86, 0.11, 45.83], [5.24, 8.25, 45.86], [3.19, 10.55, 45.7], [0.22, 2.32, 45.82], [7.43, 6.39, 45.35], [3.57, 14.5, 45.47], [4.03, 2.19, 45.38], [7.05, 10.46, 45.38], [1.4, 12.64, 45.2], [2.07, 4.59, 45.35], [5.17, 12.29, 44.36], [5.88, 4.18, 44.4], [7.05, 16.1, 44.18], [4.03, 8.08, 44.18], [0.92, 9.49, 43.04], [2.55, 1.42, 43.04], [4.0, 11.28, 43.0], [7.09, 3.21, 43.04], [3.64, 5.34, 42.95], [7.43, 13.45, 42.94], [3.32, 15.61, 42.76], [0.16, 7.56, 42.76], [6.32, 1.3, 42.72], [4.79, 9.37, 42.74], [0.19, 10.77, 41.58], [3.3, 2.71, 41.59], [2.09, 14.55, 41.49], [1.39, 6.49, 41.49], [5.88, 14.15, 40.61], [5.2, 6.11, 40.61], [3.23, 8.41, 40.51], [0.25, 0.35, 40.51], [7.44, 4.31, 40.27], [3.64, 12.36, 40.27], [4.06, 0.21, 40.03], [7.02, 8.26, 40.03], [1.4, 10.56, 39.93], [2.08, 2.52, 39.94], [5.19, 10.18, 39.05], [5.9, 2.13, 39.05], [7.08, 13.95, 38.95], [3.99, 5.89, 38.95], [0.91, 7.26, 37.77], [2.57, 15.31, 37.78], [3.96, 9.14, 37.78], [7.13, 1.09, 37.77], [3.64, 3.2, 37.64], [7.44, 11.25, 37.64], [3.33, 13.37, 37.51], [0.16, 5.32, 37.51], [6.36, 15.26, 37.51], [4.72, 7.2, 37.51], [0.19, 8.56, 36.33], [3.3, 0.5, 36.33], [2.09, 12.33, 36.23], [1.39, 4.28, 36.24], [5.88, 11.94, 35.36], [5.2, 3.89, 35.35], [3.23, 6.2, 35.25], [0.25, 14.25, 35.25], [7.44, 2.1, 35.02], [3.64, 10.15, 35.02], [4.06, 14.1, 34.78], [7.02, 6.05, 34.78], [1.4, 8.35, 34.68], [2.08, 0.3, 34.68], [5.19, 7.97, 33.8], [5.9, 16.03, 33.8], [7.08, 11.74, 33.7], [3.99, 3.68, 33.69], [0.92, 5.1, 32.49], [2.58, 13.14, 32.57], [3.96, 6.91, 32.52], [7.12, 14.97, 32.52], [3.62, 1.02, 32.32], [7.45, 9.08, 32.36], [3.36, 11.24, 32.28], [0.13, 3.18, 32.24], [6.34, 13.05, 32.26], [4.72, 4.99, 32.24], [0.16, 6.38, 31.04], [3.32, 14.45, 31.13], [2.16, 10.25, 30.92], [1.31, 2.16, 30.9], [5.87, 9.81, 30.1], [5.15, 1.83, 29.98], [3.18, 4.04, 29.97], [0.31, 12.18, 30.09], [7.37, 16.03, 29.77], [3.61, 8.02, 29.86], [4.03, 12.06, 29.34], [6.92, 3.96, 29.45], [1.34, 6.16, 29.35], [2.14, 14.29, 29.48], [5.04, 5.98, 28.47], [6.02, 13.83, 28.53], [7.29, 9.6, 28.62], [3.96, 1.7, 28.29], [3.76, 4.93, 27.23], [7.43, 12.82, 27.44], [7.3, 7.13, 27.19], [6.73, 10.87, 27.08], [4.63, 3.04, 26.91]], "relaxed_positions_A": [[1.9, 3.07, 8.08], [3.8, 4.12, 7.52], [0.0, 16.11, 9.46], [1.9, 1.34, 9.56], [1.9, 2.7, 11.46], [0.0, 4.05, 11.42], [3.8, 5.37, 13.34], [1.9, 1.34, 13.34], [1.9, 2.69, 15.23], [3.8, 4.03, 15.23], [0.0, 0.0, 17.13], [1.9, 1.34, 17.13], [1.9, 2.69, 19.03], [0.0, 4.03, 19.03], [0.01, 0.05, 20.88], [1.9, 1.41, 20.97], [1.97, 2.68, 22.98], [0.02, 3.98, 22.81], [0.12, 0.24, 24.24], [1.95, 1.36, 24.89], [1.9, 8.44, 8.08], [3.8, 9.49, 7.52], [0.0, 5.37, 9.46], [1.9, 6.71, 9.56], [1.9, 8.07, 11.46], [0.0, 9.42, 11.42], [3.8, 10.74, 13.34], [1.9, 6.71, 13.34], [1.9, 8.06, 15.23], [3.8, 9.4, 15.23], [0.0, 5.37, 17.13], [1.9, 6.71, 17.13], [1.9, 8.06, 19.03], [0.0, 9.4, 19.03], [0.01, 5.37, 20.91], [1.9, 6.72, 20.97], [1.86, 8.04, 22.93], [7.58, 9.43, 22.86], [0.01, 5.71, 24.23], [1.84, 6.83, 24.92], [1.9, 13.81, 8.08], [3.8, 14.86, 7.52], [0.0, 10.74, 9.46], [1.9, 12.08, 9.56], [1.9, 13.44, 11.46], [0.0, 14.79, 11.42], [3.8, 16.11, 13.34], [1.9, 12.08, 13.34], [1.9, 13.43, 15.23], [3.8, 14.77, 15.23], [0.0, 10.74, 17.13], [1.9, 12.08, 17.13], [1.9, 13.43, 19.03], [0.0, 14.77, 19.03], [0.0, 10.73, 20.93], [1.9, 12.07, 20.92], [1.9, 13.37, 22.87], [0.02, 14.72, 22.7], [7.51, 11.1, 24.45], [1.87, 12.18, 24.83], [5.69, 3.07, 8.08], [7.59, 4.12, 7.52], [3.8, 16.11, 9.46], [5.7, 1.34, 9.56], [5.7, 2.7, 11.46], [3.8, 4.05, 11.42], [0.0, 5.37, 13.34], [5.7, 1.34, 13.34], [5.7, 2.69, 15.23], [0.0, 4.03, 15.23], [3.8, 0.0, 17.13], [5.7, 1.34, 17.13], [5.7, 2.69, 19.03], [3.8, 4.03, 19.03], [3.78, 0.05, 20.88], [5.69, 1.38, 20.95], [5.68, 2.67, 22.95], [3.82, 4.09, 22.99], [3.83, 0.27, 24.31], [5.8, 1.25, 24.77], [5.69, 8.44, 8.08], [7.59, 9.49, 7.52], [3.8, 5.37, 9.46], [5.7, 6.71, 9.56], [5.7, 8.07, 11.46], [3.8, 9.42, 11.42], [0.0, 10.74, 13.34], [5.7, 6.71, 13.34], [5.7, 8.06, 15.23], [0.0, 9.4, 15.23], [3.8, 5.37, 17.13], [5.7, 6.71, 17.13], [5.7, 8.06, 19.03], [3.8, 9.4, 19.03], [3.8, 5.34, 20.99], [5.7, 6.71, 20.95], [5.7, 8.06, 22.87], [3.78, 9.35, 22.8], [3.81, 5.64, 24.79], [5.76, 6.85, 24.84], [5.69, 13.81, 8.08], [7.59, 14.86, 7.52], [3.8, 10.74, 9.46], [5.7, 12.08, 9.56], [5.7, 13.44, 11.46], [3.8, 14.79, 11.42], [0.0, 16.11, 13.34], [5.7, 12.08, 13.34], [5.7, 13.43, 15.23], [0.0, 14.77, 15.23], [3.8, 10.74, 17.13], [5.7, 12.08, 17.13], [5.7, 13.43, 19.03], [3.8, 14.77, 19.03], [3.79, 10.73, 20.91], [5.69, 12.06, 20.89], [5.67, 13.47, 22.76], [3.76, 14.77, 22.73], [3.74, 11.12, 24.21], [5.58, 12.28, 24.67], [1.31, 11.48, 48.31], [2.45, 3.35, 48.49], [3.31, 7.27, 47.49], [3.18, 1.45, 48.21], [0.41, 9.62, 48.16], [0.42, 12.83, 47.03], [3.3, 4.57, 47.0], [2.11, 0.55, 46.72], [1.27, 8.64, 46.54], [5.86, 0.16, 45.84], [5.23, 8.3, 45.86], [3.19, 10.6, 45.7], [0.21, 2.37, 45.82], [7.42, 6.44, 45.36], [3.56, 14.55, 45.47], [4.02, 2.24, 45.38], [7.05, 10.52, 45.38], [1.39, 12.69, 45.21], [2.07, 4.64, 45.35], [5.16, 12.34, 44.36], [5.87, 4.23, 44.41], [7.04, 16.15, 44.18], [4.03, 8.13, 44.19], [0.91, 9.54, 43.04], [2.54, 1.47, 43.04], [3.99, 11.33, 43.0], [7.08, 3.26, 43.04], [3.63, 5.39, 42.95], [7.42, 13.5, 42.94], [3.31, 15.66, 42.77], [0.15, 7.61, 42.76], [6.31, 1.35, 42.73], [4.78, 9.42, 42.74], [0.18, 10.82, 41.58], [3.29, 2.76, 41.59], [2.09, 14.6, 41.49], [1.38, 6.54, 41.49], [5.87, 14.2, 40.61], [5.19, 6.16, 40.61], [3.22, 8.46, 40.51], [0.24, 0.41, 40.51], [7.43, 4.36, 40.27], [3.63, 12.41, 40.27], [4.05, 0.26, 40.04], [7.02, 8.31, 40.04], [1.4, 10.62, 39.93], [2.08, 2.57, 39.94], [5.18, 10.23, 39.06], [5.89, 2.18, 39.06], [7.08, 14.0, 38.95], [3.99, 5.95, 38.95], [0.9, 7.31, 37.78], [2.56, 15.36, 37.78], [3.95, 9.19, 37.78], [7.12, 1.14, 37.78], [3.64, 3.25, 37.65], [7.43, 11.3, 37.65], [3.32, 13.42, 37.51], [0.15, 5.37, 37.52], [6.36, 15.31, 37.52], [4.71, 7.25, 37.51], [0.18, 8.61, 36.33], [3.29, 0.55, 36.34], [2.09, 12.38, 36.24], [1.38, 4.33, 36.24], [5.87, 11.99, 35.36], [5.19, 3.94, 35.35], [3.22, 6.25, 35.25], [0.24, 14.3, 35.25], [7.43, 2.15, 35.02], [3.63, 10.2, 35.02], [4.05, 14.16, 34.78], [7.02, 6.1, 34.78], [1.4, 8.4, 34.68], [2.08, 0.36, 34.68], [5.18, 8.02, 33.8], [5.89, 16.08, 33.8], [7.08, 11.79, 33.7], [3.99, 3.73, 33.7], [0.91, 5.11, 32.48], [2.57, 13.15, 32.57], [3.94, 6.94, 32.54], [7.13, 15.0, 32.54], [3.62, 1.02, 32.32], [7.45, 9.12, 32.37], [3.38, 11.25, 32.27], [0.11, 3.2, 32.23], [6.32, 13.09, 32.27], [4.73, 5.03, 32.25], [0.13, 6.36, 31.02], [3.33, 14.44, 31.14], [2.15, 10.26, 30.92], [1.31, 2.16, 30.9], [5.88, 9.8, 30.1], [5.14, 1.83, 29.97], [3.19, 4.05, 30.01], [0.32, 12.22, 30.12], [7.36, 16.0, 29.77], [3.6, 8.03, 29.85], [4.03, 12.08, 29.36], [6.94, 3.93, 29.43], [1.34, 6.15, 29.35], [2.15, 14.33, 29.47], [5.04, 5.96, 28.48], [6.02, 13.8, 28.51], [7.3, 9.58, 28.62], [3.94, 1.71, 28.27], [3.77, 4.93, 27.23], [7.44, 12.76, 27.46], [7.3, 7.13, 27.22], [6.69, 10.84, 27.07], [4.64, 3.04, 26.89]], "largest_force_eV_per_A": 0.057}, "notes_on_the_results": {"warnings": ["Na₂S₅'s bare levels, and so the dipole, are those of its partly filled plane, and may be far from a real surface's. So may the line-up, where the crystals hardly bond."]}, "run_times": ["structure search with the learned potential PET-MAD and D3 (232 atoms): 594 s on 16 vCPUs (AMD EPYC).", "r²SCAN+rVV10 potentials and edges of a bulk crystal in our DFT code, 2 runs (2 to 28 atoms): 4 to 12 s each on 16 vCPUs (AMD EPYC).", "HSE06 band edges of a bulk crystal in our DFT code (2 atoms): 9 s on 16 vCPUs (Intel Xeon).", "HSE06 band edges of a bulk crystal in our DFT code (28 atoms): 9 s on 60 vCPUs (AMD EPYC).", "r²SCAN+rVV10 relaxation of a slab in our DFT code, 3 runs (112 to 232 atoms): 42 to 383 s each on 16 vCPUs (AMD EPYC, Intel Xeon).", "r²SCAN+rVV10 single point of a slab in our DFT code (232 atoms): 180 s on 60 vCPUs (Intel Xeon).", "r²SCAN+rVV10 single point of a slab in our DFT code, 2 runs (112 to 120 atoms): 75 to 158 s each on 16 vCPUs (Intel Xeon)."]}